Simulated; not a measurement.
{"formula": "Ca3YAs3", "space_group": "P2_13", "property": "orbital make-up of the electronic states", "method": {"name": "r²SCAN, with Löwdin's projections of the states", "program": "our DFT code", "known_error": "In our tests on 61 crystals, our DFT code and VASP agreed within 0.05 eV on a centre and 1 point on a share nine times in ten, but another choice of orbitals often changes a share by 10 to 60% of itself, and typically moves a centre by 0.1 eV, or by 0.3 for an early metal's d and 0.7 for a metal's p."}, "notes": ["Our DFT code projects the states on free atoms' orbitals, made orthogonal by Löwdin's method, and our own script averages over energy, so counts and shares are approximate.", "A shell's centre is the mean energy of the middle 80% of its filled states, over all its element's atoms, and its marks are the means around their 10% and 90% points. Its count includes its share of the bonds, so a formally empty shell has one too.", "Energies are from the valence-band top, and states are counted down to −17 eV. A shell may have gaps between its marks, so its centre is a mean and needn't be a level. Weight in a distant band can pull a mark far out, and the centre too.", "The shares of the highest filled and the lowest empty state are means over any states that are degenerate with them. Those within 0.3 eV can differ, since a flatter band nearby can outweigh that state.", "The rest of the states lies in shells that aren't named, such as most elements' outer s, or in no orbital, as between the atoms. Most metals' empty p shells aren't projected on, so their neighbours' counts and shares take in part of that weight.", "The empty d shell of Ca is projected on for the shares, and not for the counts.", "The d shells of Ca and Y are wide enough to take in part of the neighbours' states, so their weight in the filled states can be too high.", "The remaining notes are on the crystal's structure and ground state.", "The gap in r²SCAN is typically 20 to 30% too narrow, by our tests."], "structure": {"cell": {"a": 8.872}, "sites": [["Ca", "4a", 0.0667, 0.0667, 0.0667], ["Ca", "4a", 0.5707, 0.5707, 0.5707], ["Ca", "4a", 0.8141, 0.8141, 0.8141], ["Y", "4a", 0.3152, 0.3152, 0.3152], ["As", "12b", 0.0058, 0.2495, 0.38]], "relaxed_in": "r²SCAN", "starting_structure": "a guess, made by putting other elements into another crystal's structure, and relaxing or resizing it with learned potentials"}, "values": {"filled_shells": {"Y 4d": {"electrons_per_atom": 1.9, "centre_eV": null, "lower_mark_eV": null, "upper_mark_eV": -1.0}, "As 4s": {"electrons_per_atom": 1.7, "centre_eV": -9.92, "lower_mark_eV": -10.3, "upper_mark_eV": -9.2}, "As 4p": {"electrons_per_atom": 4.6, "centre_eV": -1.84, "lower_mark_eV": -3.2, "upper_mark_eV": -0.8}}, "shares_within_0.3_eV_of_the_valence_band_top_percent": {"As 4p": 81, "Ca 3d": 10, "Y 4d": 6, "the rest": 2}, "shares_within_0.3_eV_of_the_conduction_band_bottom_percent": {"Y 4d": 48, "Ca 3d": 39, "As 4p": 5, "As 4s": 1, "the rest": 8}, "shares_of_the_highest_filled_state_percent": {"As 4p": 90, "Ca 3d": 4, "Y 4d": 4, "the rest": 2}, "shares_of_the_lowest_empty_state_percent": {"Y 4d": 53, "Ca 3d": 36, "As 4p": 3, "As 4s": 1, "the rest": 7}}, "ground_state": {"method": "r²SCAN", "program": "our DFT code", "energy_above_hull_meV_per_atom": 4, "magnetic_order": "none"}, "notes_on_the_results": {"notes": ["Part of Y 4d lies far down, among the s bands, which pull its lower mark down to −8.3 eV, and can pull its centre too, which comes out at −2.45 eV, so neither is given as a value."]}, "run_times": {"this_property": ["Our DFT code, r²SCAN single point with density of states, 2 runs (28 atoms, 3×3×3 k-mesh, 7×7×7 k-mesh for the density of states): 81 to 84 s each on 16 vCPUs (AMD EPYC).", "Of these, the runs added for the analysis of the shells (methods run: r²SCAN) used 22 vCPU-minutes.", "Of these, the runs added for the analysis of the band edges (methods run: r²SCAN) used 22 vCPU-minutes.", "A calculation may also rest on runs that weren't added for it."]}}